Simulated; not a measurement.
{"formula": "Fr2NaSbCl6", "space_group": "Fm-3m", "property": "effective masses", "method": {"name": "r²SCAN+rVV10 without spin–orbit coupling or phonons, as the bare bands' conductivity masses, averaged over each edge's carriers at 300 K", "program": "The DFT code and BoltzTraP2 26.3.1", "known_error": "In our tests against HSE06 with spin–orbit coupling, r²SCAN's mean masses were 8% off for the electrons of 12 semiconductors and 13% off for the holes of nine, which were mostly too light."}, "notes": ["The distance to the next band is the least at one k-point, among the states within 0.1 eV of the edge.", "Spin–orbit coupling on its heavy atoms can change the masses markedly.", "The remaining notes are on the crystal's structure and ground state.", "Nearly all the compounds of Fr from which the hull is built are copies of like elements' compounds, so a missing competing phase is likelier than usual.", "The gap of a halide in r²SCAN+rVV10 is typically 25 to 35% too narrow, by our tests."], "values": {"electron_mass_mₑ": 0.63, "electron_density_of_states_mass_mₑ": 1.6, "effective_density_of_conduction_states_at_300_K_per_cm3": 5.2e+19, "conduction_bottom_at": "L", "distance_to_the_next_conduction_band_eV": 0.7, "hole_mass_mₑ": 2.5, "hole_density_of_states_mass_mₑ": 8.3, "effective_density_of_valence_states_at_300_K_per_cm3": 6e+20, "valence_top_at": "W", "distance_to_the_next_valence_band_eV": 1.2}, "structure": {"cell": {"a": 10.735}, "sites": [["Fr", "8c", 0.25, 0.25, 0.25], ["Na", "4a", 0, 0, 0], ["Sb", "4b", 0.5, 0.5, 0.5], ["Cl", "24e", 0.2536, 0, 0]], "relaxed_in": "r²SCAN+rVV10", "starting_structure": "a guess, made by putting other elements into another crystal's structure, with its cell estimated from like compounds, by learned potentials and a fit to DFT's volumes"}, "ground_state": {"method": "r²SCAN+rVV10", "program": "dft", "energy_above_hull_meV_per_atom": 0, "magnetic_order": "none"}, "run_times": {"this_property": ["r²SCAN+rVV10 single point with band energies (10 atoms, 3×3×3 k-mesh, bands at 16 k-points): 31 s on 4 vCPUs (Intel Xeon).", "r²SCAN+rVV10 single point with band energies, 4 runs (10 atoms, 3×3×3 k-mesh): from 17 s (bands at 96 k-points) to 45 s (bands at 320 k-points) on 16 vCPUs (Intel Xeon), summing to 2.2 min.", "BoltzTraP2, band interpolation and Boltzmann transport (10 atoms, 4 bands, 313 irreducible k-points): 4 s on 4 vCPUs (AMD EPYC).", "Together these used 38 vCPU-minutes."]}}